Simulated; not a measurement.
{"formula": "GeNb2O6", "space_group": "Cc", "property": "elastic stiffness", "method": {"name": "r²SCAN, from the stresses under strains of about 1% with the atoms relaxed, at 0 K", "program": "dft", "known_error": "In our tests of r²SCAN on semiconductors and insulators without moments, the bulk modulus was typically 6% from the measured one (167 crystals), and the shear modulus 4%, mostly too high (57)."}, "notes": ["The constants are the independent ones, in Voigt's notation, with x along a and y in the plane of a and b.", "The first three moduli are a polycrystal's, as Hill's means of Reuss's and Voigt's bounds, and they give the sound speeds and the Debye temperature. The hydrostatic bulk modulus is a single crystal's, in the limit of zero pressure. The minimum conductivity is Cahill's estimate of what vibrations alone would carry in the same solid fully disordered, at high temperature, and isn't the crystal's.", "An elastically stable crystal can still have unstable vibrations.", "The remaining notes are on the crystal's structure and ground state.", "The gap in r²SCAN is typically 20 to 30% too narrow, by our tests."], "structure": {"cell": {"a": 16.862, "b": 4.876, "c": 5.574, "beta": 89.99}, "sites": [["Ge", "4a", 0, 0.1895, 0], ["Nb", "4a", 0.1627, 0.2457, 0.3805], ["Nb", "4a", 0.3255, 0.2567, 0.0232], ["O", "4a", 0.0599, 0.077, 0.2946], ["O", "4a", 0.1321, 0.4588, 0.6309], ["O", "4a", 0.2083, 0.0612, 0.0457], ["O", "4a", 0.2713, 0.4371, 0.3423], ["O", "4a", 0.3483, 0.0415, 0.7598], ["O", "4a", 0.4213, 0.4253, 0.0756]], "relaxed_in": "r²SCAN", "starting_structure": "a guess, made by putting other elements into another crystal's structure, and relaxing or resizing it with learned potentials"}, "values": {"bulk_modulus_GPa": 111, "shear_modulus_GPa": 61.3, "young_modulus_GPa": 155, "poisson_ratio": 0.27, "elastically_stable": true, "elastic_constants_GPa": {"C11": 195, "C12": 79.0, "C13": 57.3, "C22": 199, "C23": 82.9, "C33": 188, "C44": 82.2, "C55": 53.6, "C66": 57.6, "C15": 14.0, "C25": 8.5, "C35": 19.3, "C46": 9.8}, "density_g_per_cm3": 5.14, "hydrostatic_bulk_modulus_GPa": 109, "bulk_modulus_bounds_GPa": [109, 113], "shear_modulus_bounds_GPa": [59.8, 62.9], "universal_anisotropy_index": 0.3, "bulk_over_shear_modulus": 1.81, "young_moduli_along_x_y_z_GPa": [158, 146, 146], "linear_compressibilities_along_x_y_z_per_TPa": [3.32, 2.33, 3.54], "longitudinal_sound_speed_km_per_s": 6.13, "transverse_sound_speed_km_per_s": 3.46, "mean_sound_speed_km_per_s": 3.84, "debye_temperature_K": 490, "minimum_lattice_thermal_conductivity_W_per_m_K": 1.3}, "ground_state": {"method": "r²SCAN", "program": "dft", "energy_above_hull_meV_per_atom": 17, "magnetic_order": "none"}, "run_times": {"this_property": ["r²SCAN relaxation in a fixed cell for the elastic constants, 9 runs (18 atoms, 100 k-points): from 13 s (3 steps) to 43 s (7 steps) on 16 vCPUs (AMD EPYC), summing to 4.2 min."]}}